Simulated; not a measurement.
{"formula": "Ga2Mo3O12", "space_group": "Pbcn", "property": "orbital make-up of the electronic states", "method": {"name": "r²SCAN, with Löwdin's projections of the states", "program": "our DFT code", "known_error": "In our tests on 61 crystals, our DFT code and VASP agreed within 0.05 eV on a centre and 1 point on a share nine times in ten, but another choice of orbitals often changes a share by 10 to 60% of itself, and typically moves a centre by 0.1 eV, or by 0.3 for an early metal's d and 0.7 for a metal's p."}, "notes": ["Our DFT code projects the states on free atoms' orbitals, made orthogonal by Löwdin's method, and our own script averages over energy, so counts and shares are approximate.", "A shell's centre is the mean energy of the middle 80% of its filled states, over all its element's atoms, and its marks are the means around their 10% and 90% points. Its count includes its share of the bonds, so a formally empty shell has one too.", "What a shell has below the lowest energy that is counted, as in the 2s bands of N, O and F, is left out, so its count can be short.", "Energies are from the valence-band top, and states are counted down to −12 eV, or −17 for Ga 4s. A shell may have gaps between its marks, so its centre is a mean and needn't be a level. Weight in a distant band can pull a mark far out, and the centre too.", "The shares of the highest filled and the lowest empty state are means over any states that are degenerate with them. Those within 0.3 eV can differ, since a flatter band nearby can outweigh that state.", "The rest of the states lies in shells that aren't named, such as most elements' outer s, or in no orbital, as between the atoms. Most metals' empty p shells aren't projected on, so their neighbours' counts and shares take in part of that weight.", "The remaining notes are on the crystal's structure and ground state.", "In a wide-gap oxide of Ti, V, Nb, Ta, Mo or W, the gap in r²SCAN is typically 0 to 15% below the measured edge of absorption, by our tests."], "structure": {"cell": {"a": 12.714, "b": 9.2, "c": 9.273}, "sites": [["Ga", "8d", 0.1199, 0.2505, 0.0369], ["Mo", "4c", 0, 0.5231, 0.25], ["Mo", "8d", 0.1457, 0.0992, 0.3781], ["O", "8d", 0.0227, 0.1757, 0.4188], ["O", "8d", 0.0585, 0.3688, 0.884], ["O", "8d", 0.0976, 0.411, 0.1732], ["O", "8d", 0.1403, 0.0907, 0.903], ["O", "8d", 0.1755, 0.133, 0.1953], ["O", "8d", 0.2415, 0.1758, 0.4921]], "relaxed_in": "r²SCAN", "starting_structure": "a guess, made by putting other elements into another crystal's structure, and relaxing or resizing it with learned potentials"}, "values": {"filled_shells": {"Ga 4s": {"electrons_per_atom": 0.4, "centre_eV": -6.21, "lower_mark_eV": -6.4, "upper_mark_eV": -4.8}, "Ga 4p": {"electrons_per_atom": 0.7, "centre_eV": -4.2, "lower_mark_eV": -4.8, "upper_mark_eV": -1.8}, "Mo 4d": {"electrons_per_atom": 3.4, "centre_eV": -3.58, "lower_mark_eV": -5.1, "upper_mark_eV": -2.4}, "O 2p": {"electrons_per_atom": 4.8, "centre_eV": -1.94, "lower_mark_eV": -4.7, "upper_mark_eV": -0.3}}, "shares_within_0.3_eV_of_the_valence_band_top_percent": {"O 2p": 98, "Mo 4d": 1, "the rest": 2}, "shares_within_0.3_eV_of_the_conduction_band_bottom_percent": {"Mo 4d": 56, "O 2p": 30, "Ga 4s": 4, "Ga 4p": 2, "the rest": 8}, "shares_of_the_highest_filled_state_percent": {"O 2p": 99, "the rest": 1}, "shares_of_the_lowest_empty_state_percent": {"Mo 4d": 55, "O 2p": 27, "Ga 4s": 6, "Ga 4p": 2, "the rest": 9}}, "ground_state": {"method": "r²SCAN", "program": "our DFT code", "energy_above_hull_meV_per_atom": 0, "magnetic_order": "none"}, "run_times": {"this_property": ["Our DFT code, r²SCAN single point with density of states (68 atoms, 3×3×3 k-mesh, 180-point k-mesh for the density of states): 4.0 min on 16 vCPUs (AMD EPYC)."]}}